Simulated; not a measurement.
{"material": "P6₃/mmc MoTe₂(0001) on P-4m2 InGaSb₂(112) [zincblende (110)]", "family": "junctions of semiconductors and insulators", "design": {"substrate": "InGaSb2", "film": "MoTe2", "fit": 1}, "method": "One abrupt interface between two stoichiometric slabs in vacuum, at 0 K, with the film strained to the substrate. Indices are on the axes of each space group's standard setting. Each crystal was relaxed beforehand in r²SCAN+rVV10 in VASP. The learned potential PET-MAD ranked its faces and endings, and with D3 chose the arrangement, and but for magnetic metals and some other magnets set the film's thinning and inner displacements and each slab's far face, which DFT holds as they are. r²SCAN+rVV10 in our DFT code (PAW, 480 eV, dipole correction) relaxed up to 6 Å on each side of the interface, and the same atoms of each slab alone, for up to three pairs of endings. The values are those of the pair with the highest work of separation less the cost of its two cuts, which is the potential's less what the bare slabs gain in DFT. Band edges are those of the unstrained bulk crystals in HSE06, plus any spin–orbit shift from r²SCAN in VASP, lined up by the atoms' potentials in each slab's middle, and followed to the interface along any field there.", "check_against_measurements": {"summary": "The valence offsets were compared with published measurements on 103 pairs, whatever face was measured, and the conduction offsets on 40, many of them derived from measured gaps. They were 0.91 and 0.93 eV off (root mean square). Half of the valence offsets were within 0.38 eV, but 19 missed by over 1 eV, and the worst by 3.9 eV. Sorted afterwards, those with a face that is said to be made neutral by a partly filled plane, or with a warning of a field, did no better than predicting no change, and those with a gap of over 6 eV were about 1.2 eV off. The work and the dipole are unchecked. About a fifth of the library was added after this comparison: most of its magnets, ordered alloys and semimetals, every crystal of over 24 atoms, and those with Pr, Nd or a noble gas.", "properties": {"valence offset": {"bar": "missed, with a mean error in a change of 0.92 eV, against a bar of 0.35 and 1.76 for predicting no change", "least_change_taken_as_resolved": "0.95 eV"}, "conduction offset": {"bar": "missed, with a mean error in a change of 0.70 eV, against a bar of 0.35 and 1.42 for predicting no change", "least_change_taken_as_resolved": "0.95 eV"}}}, "warnings": ["InGaSb₂ is a small ordered cell, which stands for a crystal whose mixed atoms are usually disordered. Its gap and band edges may differ from a random one's by a few tenths of an eV.", "Nothing tests how far the two crystals would react in time, or whether this interface could be grown. Other faces, endings or oxygen contents can give very different values."], "caution": "Some of these results are doubtful; see the notes after them.", "substrate": {"formula": "InGaSb2", "space_group": "P-4m2", "lattice_lengths_A": [4.445, 4.445, 6.388], "face": "(112)", "cells_in_the_ending": 1, "outer_planes_before_relaxing": "InGaSb₂, InGaSb₂ at 2.3 Å", "on_the_relaxed_bare_face": "each element's outermost atom lies at a depth of 0.0 Å for Sb, 0.8 Å for In and 0.9 Å for Ga", "hse06_gap_eV": 0.11, "r2scan_rvv10_gap_without_spin_orbit_coupling_eV": 0.06, "spin_orbit_coupling_included": true, "bare_ionisation_energy_eV": 4.49, "bare_electron_affinity_eV": 4.38}, "film": {"formula": "MoTe2", "space_group": "P6_3/mmc", "lattice_lengths_A": [3.546, 3.546, 14.239], "face": "(0001)", "cells_in_the_ending": 1, "outer_planes_before_relaxing": "Te, Mo at 1.8 Å", "on_the_relaxed_bare_face": "each element's outermost atom lies at a depth of 0.0 Å for Te and 1.8 Å for Mo", "note": "The lattice lengths are the unstrained crystal's, and the bare levels the strained film's.", "hse06_gap_eV": 1.21, "r2scan_rvv10_gap_without_spin_orbit_coupling_eV": 0.9, "spin_orbit_coupling_included": true, "bare_ionisation_energy_eV": 5.19, "bare_electron_affinity_eV": 3.98}, "fit": "10 cells of MoTe₂(0001) on 2 of InGaSb₂(112), with [1-100] along [1-10], in 112.7 Å² and 200 atoms; the film is strained by +2.4% and +1.1% in the plane and −1.1% along its normal", "values": {"valence_offset_eV": -0.68, "conduction_offset_eV": 0.41, "work_of_separation_J_per_m2": 0.24, "shortest_distance_across_A": 3.75, "interface_dipole_eV": 0.02, "alignment": "straddling (type I), with the lower conduction edge in InGaSb₂ and the higher valence edge in InGaSb₂"}, "standard_errors": {}, "definitions": {"valence_offset_eV": "The film's valence edge less the substrate's.", "conduction_offset_eV": "The film's conduction edge less the substrate's.", "work_of_separation_J_per_m2": "The energy to part the interface into two relaxed slabs, with the film still strained.", "shortest_distance_across_A": "The shortest distance between an atom of the substrate and one of the film.", "interface_dipole_eV": "How far joining raises the film's levels against the substrate's, from where a common vacuum level puts them."}, "search": ["the learned potential PET-MAD, with D3's dispersion, relaxed 32 placings, and has a work of separation of 0.27 J/m² for this one", "InGaSb₂ ends, before relaxing and in one cell of its face, in InGaSb₂, InGaSb₂ at 2.3 Å", "MoTe₂ ends, before relaxing and in one cell of its face, in Te, Mo at 1.8 Å", "InGaSb₂'s indices are on its ordered cell's axes, and its (112) is the (110) face of its parent zincblende"], "other_endings": [], "bonding": "shortest distance across 3.75 Å (Te–Sb, the film's atom first); contacts within 1.17 times their covalent radii and 0.7 Å of both atoms' shortest: none", "structure": {"cell_A": [[6.286, 0.0, 0.0], [0.0, 17.924, 0.0], [0.0, 0.0, 61.44]], "symbols": "Sb In Ga Sb Sb In Ga Sb Sb In Ga Sb Sb In Ga Sb Sb In Ga Sb Sb In Ga Sb Sb In Ga Sb Sb In Ga Sb Sb In Ga Sb Sb In Ga Sb Sb In Ga Sb Sb In Ga Sb Sb In Ga Sb Sb In Ga Sb Sb In Ga Sb Sb In Ga Sb Sb In Ga Sb Sb In Ga Sb Sb In Ga Sb Sb In Ga Sb Te Mo Te Te Mo Te Te Mo Te Te Mo Te Te Mo Te Te Mo Te Te Mo Te Te Mo Te Te Mo Te Te Mo Te Te Mo Te Te Mo Te Te Mo Te Te Mo Te Te Mo Te Te Mo Te Te Mo Te Te Mo Te Te Mo Te Te Mo Te Te Mo Te Te Mo Te Te Mo Te Te Mo Te Te Mo Te Te Mo Te Te Mo Te Te Mo Te Te Mo Te Te Mo Te Te Mo Te Te Mo Te Te Mo Te Te Mo Te Te Mo Te Te Mo Te Te Mo Te Te Mo Te Te Mo Te Te Mo Te", "substrate_atoms": 80, "positions_from_the_learned_potential_A": [[1.5, 8.56, 6.51], [2.68, 1.99, 7.35], [2.7, 6.4, 7.41], [1.28, 4.32, 6.66], [4.77, 6.37, 9.04], [0.08, 8.69, 8.98], [0.04, 4.2, 9.03], [4.76, 2.04, 9.19], [1.57, 4.15, 11.25], [3.14, 6.47, 11.32], [3.14, 1.99, 11.32], [1.57, 8.79, 11.4], [4.71, 1.94, 13.49], [0.0, 4.26, 13.56], [0.0, 8.74, 13.56], [4.71, 6.58, 13.64], [1.57, 8.7, 15.73], [3.14, 2.06, 15.8], [3.14, 6.54, 15.8], [1.57, 4.38, 15.88], [4.71, 6.5, 17.97], [0.0, 8.82, 18.04], [0.0, 4.34, 18.04], [4.71, 2.17, 18.12], [1.57, 4.29, 20.21], [3.14, 6.61, 20.28], [3.14, 2.13, 20.28], [1.57, 8.93, 20.36], [4.68, 2.05, 22.47], [6.28, 4.36, 22.51], [6.28, 8.87, 22.5], [4.72, 6.7, 22.6], [1.61, 8.8, 24.64], [3.2, 2.12, 24.87], [3.2, 6.65, 24.8], [1.64, 4.48, 24.78], [4.44, 6.53, 27.17], [5.86, 17.81, 26.69], [5.89, 4.46, 26.42], [4.64, 2.34, 27.29], [1.5, 17.52, 6.51], [2.68, 10.96, 7.35], [2.7, 15.37, 7.41], [1.28, 13.28, 6.66], [4.77, 15.33, 9.04], [0.08, 17.65, 8.98], [0.04, 13.16, 9.03], [4.76, 11.01, 9.19], [1.57, 13.11, 11.25], [3.14, 15.43, 11.32], [3.14, 10.95, 11.32], [1.57, 17.75, 11.4], [4.71, 10.91, 13.49], [0.0, 13.23, 13.56], [0.0, 17.71, 13.56], [4.71, 15.54, 13.64], [1.57, 17.66, 15.73], [3.14, 11.02, 15.8], [3.14, 15.5, 15.8], [1.57, 13.34, 15.88], [4.71, 15.46, 17.97], [0.0, 17.78, 18.04], [0.0, 13.3, 18.04], [4.71, 11.14, 18.12], [1.57, 13.26, 20.21], [3.14, 15.57, 20.28], [3.14, 11.09, 20.28], [1.57, 17.89, 20.36], [4.7, 11.02, 22.46], [6.28, 13.33, 22.51], [0.0, 17.83, 22.53], [4.72, 15.67, 22.6], [1.57, 17.76, 24.72], [3.21, 11.11, 24.86], [3.19, 15.63, 24.81], [1.64, 13.44, 24.78], [4.43, 15.43, 27.15], [5.89, 8.83, 26.55], [5.89, 13.38, 26.42], [4.66, 11.22, 27.28], [5.24, 8.73, 54.93], [6.29, 6.94, 53.16], [5.23, 8.73, 51.39], [0.01, 6.94, 48.0], [5.24, 8.73, 46.22], [0.01, 6.94, 44.45], [5.24, 8.73, 40.96], [0.01, 6.94, 39.19], [5.24, 8.73, 37.41], [0.02, 6.96, 34.01], [5.25, 8.75, 32.23], [0.03, 6.95, 30.46], [5.24, 12.31, 54.93], [6.29, 10.52, 53.16], [5.23, 12.31, 51.39], [0.01, 10.52, 48.0], [5.24, 12.32, 46.22], [0.01, 10.53, 44.45], [5.24, 12.32, 40.96], [0.01, 10.52, 39.19], [5.24, 12.32, 37.41], [0.01, 10.54, 34.01], [5.24, 12.34, 32.24], [0.03, 10.54, 30.48], [2.09, 10.52, 54.93], [3.14, 8.73, 53.16], [2.09, 10.52, 51.39], [3.15, 8.73, 48.0], [2.1, 10.53, 46.22], [3.15, 8.73, 44.45], [2.1, 10.52, 40.96], [3.15, 8.73, 39.19], [2.1, 10.52, 37.41], [3.16, 8.75, 34.02], [2.11, 10.54, 32.25], [3.15, 8.75, 30.45], [5.24, 15.9, 54.93], [6.29, 14.11, 53.16], [5.23, 15.9, 51.39], [0.01, 14.11, 48.0], [5.24, 15.9, 46.22], [0.01, 14.11, 44.45], [5.24, 15.9, 40.96], [0.01, 14.11, 39.19], [5.24, 15.9, 37.41], [6.27, 14.13, 34.03], [5.23, 15.92, 32.25], [0.0, 14.12, 30.46], [2.09, 14.1, 54.93], [3.14, 12.31, 53.16], [2.09, 14.1, 51.39], [3.15, 12.32, 48.0], [2.1, 14.11, 46.22], [3.15, 12.32, 44.45], [2.1, 14.11, 40.96], [3.15, 12.32, 39.19], [2.1, 14.11, 37.41], [3.15, 12.33, 34.03], [2.08, 14.13, 32.27], [3.13, 12.36, 30.49], [5.24, 1.56, 54.93], [6.29, 17.69, 53.16], [5.23, 1.56, 51.39], [0.01, 17.69, 48.0], [5.24, 1.56, 46.22], [0.01, 17.7, 44.45], [5.24, 1.56, 40.96], [0.01, 17.69, 39.19], [5.24, 1.56, 37.41], [6.26, 17.71, 34.04], [5.23, 1.58, 32.25], [6.28, 17.71, 30.46], [2.09, 17.69, 54.93], [3.14, 15.9, 53.16], [2.09, 17.69, 51.39], [3.15, 15.9, 48.0], [2.1, 17.7, 46.22], [3.15, 15.9, 44.45], [2.1, 17.69, 40.96], [3.15, 15.9, 39.19], [2.1, 17.69, 37.41], [3.14, 15.92, 34.04], [2.07, 17.71, 32.29], [3.11, 15.93, 30.52], [5.24, 5.14, 54.93], [6.29, 3.35, 53.16], [5.23, 5.14, 51.39], [0.01, 3.35, 48.0], [5.24, 5.15, 46.22], [0.01, 3.36, 44.45], [5.24, 5.15, 40.96], [0.01, 3.35, 39.19], [5.24, 5.15, 37.41], [6.28, 3.38, 34.03], [5.24, 5.16, 32.24], [0.02, 3.37, 30.48], [2.09, 3.35, 54.93], [3.14, 1.56, 53.16], [2.09, 3.35, 51.39], [3.15, 1.56, 48.0], [2.1, 3.36, 46.22], [3.15, 1.56, 44.45], [2.1, 3.35, 40.96], [3.15, 1.56, 39.19], [2.1, 3.36, 37.41], [3.15, 1.58, 34.04], [2.09, 3.37, 32.27], [3.12, 1.56, 30.51], [2.09, 6.93, 54.93], [3.14, 5.14, 53.16], [2.09, 6.93, 51.39], [3.15, 5.15, 48.0], [2.1, 6.94, 46.22], [3.15, 5.15, 44.45], [2.1, 6.94, 40.96], [3.15, 5.15, 39.19], [2.1, 6.94, 37.41], [3.16, 5.17, 34.03], [2.11, 6.96, 32.24], [3.15, 5.14, 30.48]], "relaxed_positions_A": [[1.5, 8.56, 6.51], [2.68, 1.99, 7.35], [2.7, 6.4, 7.41], [1.28, 4.32, 6.66], [4.77, 6.37, 9.04], [0.08, 8.69, 8.98], [0.04, 4.2, 9.03], [4.76, 2.04, 9.19], [1.57, 4.15, 11.25], [3.14, 6.47, 11.32], [3.14, 1.99, 11.32], [1.57, 8.79, 11.4], [4.71, 1.94, 13.49], [0.0, 4.26, 13.56], [0.0, 8.74, 13.56], [4.71, 6.58, 13.64], [1.57, 8.7, 15.73], [3.14, 2.06, 15.8], [3.14, 6.54, 15.8], [1.57, 4.38, 15.88], [4.71, 6.5, 17.97], [0.0, 8.82, 18.04], [0.0, 4.34, 18.04], [4.71, 2.17, 18.12], [1.57, 4.29, 20.21], [3.14, 6.61, 20.28], [3.14, 2.13, 20.28], [1.57, 8.93, 20.36], [4.66, 2.05, 22.48], [6.26, 4.35, 22.5], [6.29, 8.89, 22.5], [4.75, 6.71, 22.58], [1.6, 8.79, 24.65], [3.17, 2.12, 24.89], [3.2, 6.66, 24.75], [1.65, 4.49, 24.77], [4.39, 6.53, 27.14], [5.81, 17.79, 26.66], [5.87, 4.47, 26.38], [4.64, 2.33, 27.3], [1.5, 17.52, 6.51], [2.68, 10.96, 7.35], [2.7, 15.37, 7.41], [1.28, 13.28, 6.66], [4.77, 15.33, 9.04], [0.08, 17.65, 8.98], [0.04, 13.16, 9.03], [4.76, 11.01, 9.19], [1.57, 13.11, 11.25], [3.14, 15.43, 11.32], [3.14, 10.95, 11.32], [1.57, 17.75, 11.4], [4.71, 10.91, 13.49], [0.0, 13.23, 13.56], [0.0, 17.71, 13.56], [4.71, 15.54, 13.64], [1.57, 17.66, 15.73], [3.14, 11.02, 15.8], [3.14, 15.5, 15.8], [1.57, 13.34, 15.88], [4.71, 15.46, 17.97], [0.0, 17.78, 18.04], [0.0, 13.3, 18.04], [4.71, 11.14, 18.12], [1.57, 13.26, 20.21], [3.14, 15.57, 20.28], [3.14, 11.09, 20.28], [1.57, 17.89, 20.36], [4.68, 11.01, 22.47], [6.26, 13.32, 22.5], [-0.0, 17.85, 22.51], [4.73, 15.68, 22.59], [1.55, 17.75, 24.7], [3.2, 11.11, 24.88], [3.17, 15.64, 24.76], [1.64, 13.45, 24.77], [4.38, 15.43, 27.13], [5.85, 8.83, 26.54], [5.88, 13.39, 26.39], [4.66, 11.24, 27.3], [5.2, 8.76, 55.15], [6.25, 6.96, 53.38], [5.2, 8.75, 51.61], [-0.03, 6.97, 48.22], [5.21, 8.76, 46.44], [-0.03, 6.97, 44.66], [5.2, 8.76, 41.18], [-0.03, 6.97, 39.4], [5.21, 8.76, 37.63], [-0.03, 6.96, 34.12], [5.2, 8.75, 32.35], [-0.01, 6.96, 30.59], [5.2, 12.34, 55.15], [6.25, 10.55, 53.38], [5.2, 12.34, 51.61], [-0.03, 10.55, 48.22], [5.21, 12.35, 46.44], [-0.03, 10.56, 44.66], [5.2, 12.35, 41.18], [-0.03, 10.55, 39.4], [5.21, 12.35, 37.63], [-0.03, 10.54, 34.12], [5.19, 12.34, 32.35], [-0.0, 10.54, 30.61], [2.05, 10.55, 55.15], [3.1, 8.76, 53.38], [2.05, 10.55, 51.61], [3.11, 8.76, 48.22], [2.06, 10.56, 46.44], [3.11, 8.76, 44.66], [2.06, 10.55, 41.18], [3.11, 8.76, 39.4], [2.06, 10.55, 37.63], [3.13, 8.75, 34.14], [2.08, 10.54, 32.38], [3.11, 8.76, 30.58], [5.2, 15.92, 55.15], [6.25, 14.13, 53.38], [5.2, 15.92, 51.61], [-0.03, 14.14, 48.22], [5.21, 15.93, 46.44], [-0.03, 14.14, 44.66], [5.2, 15.93, 41.18], [-0.03, 14.14, 39.4], [5.21, 15.93, 37.63], [6.22, 14.12, 34.14], [5.17, 15.92, 32.36], [-0.04, 14.13, 30.59], [2.05, 14.13, 55.15], [3.1, 12.34, 53.38], [2.05, 14.13, 51.61], [3.11, 12.35, 48.22], [2.06, 14.14, 46.44], [3.11, 12.35, 44.66], [2.06, 14.14, 41.18], [3.11, 12.35, 39.4], [2.06, 14.14, 37.63], [3.11, 12.33, 34.15], [2.04, 14.13, 32.4], [3.09, 12.36, 30.6], [5.2, 1.59, 55.15], [6.25, 17.72, 53.38], [5.2, 1.58, 51.61], [-0.03, 17.72, 48.22], [5.21, 1.59, 46.44], [-0.03, 17.73, 44.66], [5.2, 1.59, 41.18], [-0.03, 17.72, 39.4], [5.21, 1.59, 37.63], [6.21, 17.71, 34.15], [5.17, 1.58, 32.36], [6.24, 17.71, 30.6], [2.05, 17.72, 55.15], [3.1, 15.93, 53.38], [2.05, 17.72, 51.61], [3.11, 15.93, 48.22], [2.06, 17.73, 46.44], [3.11, 15.93, 44.66], [2.06, 17.72, 41.18], [3.11, 15.93, 39.4], [2.06, 17.72, 37.63], [3.1, 15.92, 34.17], [2.02, 17.72, 32.42], [3.06, 15.94, 30.64], [5.2, 5.17, 55.15], [6.25, 3.38, 53.38], [5.2, 5.17, 51.61], [-0.03, 3.38, 48.22], [5.21, 5.18, 46.44], [-0.03, 3.39, 44.66], [5.2, 5.18, 41.18], [-0.03, 3.38, 39.4], [5.21, 5.18, 37.63], [6.23, 3.38, 34.13], [5.19, 5.17, 32.35], [-0.02, 3.37, 30.6], [2.05, 3.38, 55.15], [3.1, 1.59, 53.38], [2.05, 3.38, 51.61], [3.11, 1.59, 48.22], [2.06, 3.39, 46.44], [3.11, 1.59, 44.66], [2.06, 3.38, 41.18], [3.11, 1.59, 39.4], [2.06, 3.38, 37.63], [3.1, 1.58, 34.17], [2.05, 3.37, 32.39], [3.07, 1.56, 30.62], [2.05, 6.96, 55.15], [3.1, 5.17, 53.38], [2.05, 6.96, 51.61], [3.11, 5.18, 48.22], [2.06, 6.97, 46.44], [3.11, 5.18, 44.66], [2.06, 6.97, 41.18], [3.11, 5.18, 39.4], [2.06, 6.97, 37.63], [3.12, 5.17, 34.14], [2.07, 6.96, 32.36], [3.1, 5.14, 30.6]], "largest_force_eV_per_A": 0.048}, "notes_on_the_results": {"warnings": ["r²SCAN inverts InGaSb₂'s bands, at least with spin–orbit coupling, so its shifts are those of its p and s levels at Γ, which were told apart once beforehand. Its edges are less sure for that."]}, "run_times": ["structure search with the learned potential PET-MAD and D3 (200 atoms): 285 s on 16 vCPUs (AMD EPYC).", "r²SCAN+rVV10 potentials and edges of a bulk crystal in our DFT code, 2 runs (4 to 6 atoms): 4 s each on 16 vCPUs (AMD EPYC).", "HSE06 band edges of a bulk crystal in our DFT code, 2 runs (4 to 6 atoms): 6 to 31 s each on 16 vCPUs (AMD EPYC, Intel Xeon).", "r²SCAN+rVV10 relaxation of a slab in our DFT code (200 atoms): 1,300 s on 60 vCPUs (Intel Xeon).", "r²SCAN+rVV10 single point of a slab in our DFT code (200 atoms): 385 s on 60 vCPUs (Intel Xeon).", "r²SCAN+rVV10 relaxation of a slab in our DFT code, 2 runs (80 to 120 atoms): 213 to 337 s each on 16 vCPUs (AMD EPYC, Intel Xeon).", "r²SCAN+rVV10 single point of a slab in our DFT code, 2 runs (80 to 120 atoms): 106 to 175 s each on 16 vCPUs (Intel Xeon)."]}